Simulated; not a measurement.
{"formula": "Ca7H12At2", "space_group": "P-6", "property": "Bader charges", "method": {"name": "r²SCAN, with Bader's analysis of the density", "program": "our DFT code", "known_error": "In our tests on over 100 crystals, our DFT code's and VASP's mean charges of an element differed by 0.01 e in the median, and by about 0.3 e at most, in perchlorates, where our DFT code's match a calculation with all the electrons."}, "notes": ["A Bader charge is not an oxidation state: in a salt it's usually smaller, and in an alloy it also counts how the atoms share the space.", "Our own script averages the atoms' charges, and gives any maximum of the density on a bond between two like atoms of a non-metal or metalloid to those atoms.", "The values leave out spin–orbit coupling.", "The remaining notes are on the crystal's structure and ground state.", "Nearly all the compounds of At from which the hull is built are copies of like elements' compounds, so a missing competing phase is likelier than usual.", "Spin–orbit coupling, left out unless a result names it, is strong in At. In our r²SCAN tests it raised four astatides' formation energies by 0.2 eV per At atom, lowered KAtF₄'s by as much, and narrowed the astatides' gaps by up to 0.9 eV.", "The gap in r²SCAN is typically 20 to 30% too narrow, by our tests.", "With spin–orbit coupling a gap in r²SCAN is usually too narrow, so it needn't be nearer the real one than the gap without."], "structure": {"cell": {"a": 9.732, "c": 3.867}, "sites": [["Ca", "1a", 0, 0, 0], ["Ca", "3j", 0.3945, 0.077, 0], ["Ca", "3k", 0.0889, 0.7167, 0.5], ["H", "3j", 0.1214, 0.2661, 0], ["H", "3j", 0.4165, 0.3599, 0], ["H", "3k", 0.0482, 0.4334, 0.5], ["H", "3k", 0.2059, 0.1033, 0.5], ["At", "1c", "1/3", "2/3", 0], ["At", "1f", "2/3", "1/3", 0.5]], "relaxed_in": "r²SCAN", "starting_structure": "a guess, made by putting other elements into another crystal's structure, with its cell estimated from like compounds, by learned potentials and a fit to DFT's volumes"}, "values": {"mean_charges_e": {"Ca": 1.49, "H": -0.75, "At": -0.74}, "mean_basin_volumes_Å3": {"Ca": 13.8, "H": 11.9, "At": 39.2}}, "ground_state": {"method": "r²SCAN", "program": "our DFT code", "energy_above_hull_meV_per_atom": 69, "magnetic_order": "none"}, "run_times": {"this_property": ["Our DFT code, r²SCAN single point with Bader charges (21 atoms, 160 k-points): 55 s on 4 vCPUs (Intel Xeon)."]}}